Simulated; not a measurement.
{"series": "Diffusion of Cr along the Σ5 (310)[001] symmetric tilt boundary of metals", "what_changes": "the host", "about": "These values are gathered from the members' own records, and the series may have further members that aren't given here. A pair of members is compared in the methods that have both. The methods disagree on it if two put it in opposite orders, each by more than any stated margin, and it's otherwise too close to tell if one is within that margin. Signs are counted likewise. A percentage is null where the mean size is within the margin. Agreement between methods doesn't show that they're right.", "quantities": [{"quantity": "activation energy in the easiest direction, in eV", "methods_and_checks": [{"for": ["Ni (fcc)"], "about": "Each activation energy counts from the lowest state in its own cell, so a boundary that binds the mover can have a higher one than the crystal and still carry more. H, B, C, N and O were made to travel only as interstitials. This sort missed its lab check, of activation energies in metals. Differences between guests in one metal were off by 0.41 eV, or 148% of their measured size. Differences between metals' self-diffusion were off by 0.50 eV, or 54% of their measured size. Most guests' measurements are of the triple product, which includes segregation, and were compared with the route's top over the guest in the perfect crystal. The median of three of our higher-energy boundaries stood for a polycrystal. Each was taken in its easiest direction, though a real polycrystal needs the harder ones too."}, {"for": ["Cu (fcc)", "Mo (bcc)", "Rh (fcc)", "Ir (fcc)", "Au (fcc)"], "about": "r²SCAN forms and saddles in the DFT code, from a learned potential's search, with the other methods as single points on those structures, scaled to their own lattices. They're at 0 K, with one defect in a small periodic cell. Each activation energy counts from the lowest state in its own cell, so a boundary that binds the mover can have a higher one than the crystal and still carry more. H, B, C, N and O were made to travel only as interstitials. This sort missed its lab check, of activation energies in metals. Differences between guests in one metal were off by 0.41 eV, or 148% of their measured size. Differences between metals' self-diffusion were off by 0.50 eV, or 54% of their measured size. Most guests' measurements are of the triple product, which includes segregation, and were compared with the route's top over the guest in the perfect crystal. The median of three of our higher-energy boundaries stood for a polycrystal. Each was taken in its easiest direction, though a real polycrystal needs the harder ones too."}], "members": [{"member": "Ni (fcc)"}, {"member": "Cu (fcc)", "note": "For Cr as an interstitial, or on a site beside an interstitial Cu atom, at the boundary: in this narrow cell it can travel through its periodic image, by a closed row of displaced atoms or by leaving a part of itself behind, which is no lone defect's route. Such forms, and the hops whose proposed paths do so, were set aside. ", "r²SCAN": 1.64, "PBEsol": 1.4, "RPBE": 1.29}, {"member": "Mo (bcc)", "note": "For Cr as an interstitial, or on a site beside an interstitial Mo atom, at the boundary: at its highest point in either direction the two sides have sheared by 0.4 Å, which one defect couldn't do to a wide boundary, so that barrier may depend on the cell's width.", "r²SCAN": 2.16, "PBEsol": 1.94, "RPBE": 1.96}, {"member": "Rh (fcc)", "r²SCAN": 1.37, "PBEsol": 1.38, "RPBE": 1.21}, {"member": "Ir (fcc)", "r²SCAN": 2.17, "PBEsol": 2.2, "RPBE": 1.97}, {"member": "Au (fcc)", "note": "For Cr in place of Au, with one Au vacancy, at the boundary: its highest hop along [001] moves 6 atoms at once, by 8.6 Å in all, in a cell only 7.7 Å wide, so its barrier may depend on that width. For Cr as an interstitial, or on a site beside an interstitial Au atom, at the boundary: the host can rebuild around it into a structure that is 0.16 eV lower in r²SCAN, at the relaxations' settings. That was set aside, so its forms here are only metastable, and a route through rebuilt ones might have a lower top."}]}, {"quantity": "segregation energy of the lowest state, in eV (negative where it's bound)", "methods_and_checks": [{"for": ["Ni (fcc)"], "about": "Each activation energy counts from the lowest state in its own cell, so a boundary that binds the mover can have a higher one than the crystal and still carry more. H, B, C, N and O were made to travel only as interstitials. This sort missed its lab check, of activation energies in metals. Differences between guests in one metal were off by 0.41 eV, or 148% of their measured size. Differences between metals' self-diffusion were off by 0.50 eV, or 54% of their measured size. Most guests' measurements are of the triple product, which includes segregation, and were compared with the route's top over the guest in the perfect crystal. The median of three of our higher-energy boundaries stood for a polycrystal. Each was taken in its easiest direction, though a real polycrystal needs the harder ones too."}, {"for": ["Cu (fcc)", "Mo (bcc)", "Rh (fcc)", "Ir (fcc)", "Au (fcc)"], "about": "r²SCAN forms and saddles in the DFT code, from a learned potential's search, with the other methods as single points on those structures, scaled to their own lattices. They're at 0 K, with one defect in a small periodic cell. Each activation energy counts from the lowest state in its own cell, so a boundary that binds the mover can have a higher one than the crystal and still carry more. H, B, C, N and O were made to travel only as interstitials. This sort missed its lab check, of activation energies in metals. Differences between guests in one metal were off by 0.41 eV, or 148% of their measured size. Differences between metals' self-diffusion were off by 0.50 eV, or 54% of their measured size. Most guests' measurements are of the triple product, which includes segregation, and were compared with the route's top over the guest in the perfect crystal. The median of three of our higher-energy boundaries stood for a polycrystal. Each was taken in its easiest direction, though a real polycrystal needs the harder ones too."}], "members": [{"member": "Ni (fcc)"}, {"member": "Cu (fcc)", "note": "For Cr as an interstitial, or on a site beside an interstitial Cu atom, at the boundary: in this narrow cell it can travel through its periodic image, by a closed row of displaced atoms or by leaving a part of itself behind, which is no lone defect's route. Such forms, and the hops whose proposed paths do so, were set aside. ", "r²SCAN": -0.65, "PBEsol": -0.49, "RPBE": -0.46}, {"member": "Mo (bcc)", "note": "For Cr as an interstitial, or on a site beside an interstitial Mo atom, at the boundary: at its highest point in either direction the two sides have sheared by 0.4 Å, which one defect couldn't do to a wide boundary, so that barrier may depend on the cell's width.", "r²SCAN": -0.21, "PBEsol": -0.18, "RPBE": -0.17}, {"member": "Rh (fcc)", "r²SCAN": -0.08, "PBEsol": -0.14, "RPBE": -0.1}, {"member": "Ir (fcc)", "r²SCAN": -0.1, "PBEsol": -0.16, "RPBE": -0.13}, {"member": "Au (fcc)", "note": "For Cr in place of Au, with one Au vacancy, at the boundary: its highest hop along [001] moves 6 atoms at once, by 8.6 Å in all, in a cell only 7.7 Å wide, so its barrier may depend on that width. For Cr as an interstitial, or on a site beside an interstitial Au atom, at the boundary: the host can rebuild around it into a structure that is 0.16 eV lower in r²SCAN, at the relaxations' settings. That was set aside, so its forms here are only metastable, and a route through rebuilt ones might have a lower top.", "r²SCAN": -0.01, "PBEsol": -0.02, "RPBE": -0.01}]}, {"quantity": "activation energy in the easiest direction less the perfect crystal's, in eV", "methods_and_checks": [{"for": ["Ni (fcc)"], "about": "Each activation energy counts from the lowest state in its own cell, so a boundary that binds the mover can have a higher one than the crystal and still carry more. H, B, C, N and O were made to travel only as interstitials. This sort missed its lab check, of activation energies in metals. Differences between guests in one metal were off by 0.41 eV, or 148% of their measured size. Differences between metals' self-diffusion were off by 0.50 eV, or 54% of their measured size. Most guests' measurements are of the triple product, which includes segregation, and were compared with the route's top over the guest in the perfect crystal. The median of three of our higher-energy boundaries stood for a polycrystal. Each was taken in its easiest direction, though a real polycrystal needs the harder ones too."}, {"for": ["Cu (fcc)", "Mo (bcc)", "Rh (fcc)", "Ir (fcc)", "Au (fcc)"], "about": "r²SCAN forms and saddles in the DFT code, from a learned potential's search, with the other methods as single points on those structures, scaled to their own lattices. They're at 0 K, with one defect in a small periodic cell. Each activation energy counts from the lowest state in its own cell, so a boundary that binds the mover can have a higher one than the crystal and still carry more. H, B, C, N and O were made to travel only as interstitials. This sort missed its lab check, of activation energies in metals. Differences between guests in one metal were off by 0.41 eV, or 148% of their measured size. Differences between metals' self-diffusion were off by 0.50 eV, or 54% of their measured size. Most guests' measurements are of the triple product, which includes segregation, and were compared with the route's top over the guest in the perfect crystal. The median of three of our higher-energy boundaries stood for a polycrystal. Each was taken in its easiest direction, though a real polycrystal needs the harder ones too."}], "members": [{"member": "Ni (fcc)"}, {"member": "Cu (fcc)", "note": "For Cr as an interstitial, or on a site beside an interstitial Cu atom, at the boundary: in this narrow cell it can travel through its periodic image, by a closed row of displaced atoms or by leaving a part of itself behind, which is no lone defect's route. Such forms, and the hops whose proposed paths do so, were set aside. ", "r²SCAN": -0.25, "PBEsol": -0.63, "RPBE": -0.35}, {"member": "Mo (bcc)", "note": "For Cr as an interstitial, or on a site beside an interstitial Mo atom, at the boundary: at its highest point in either direction the two sides have sheared by 0.4 Å, which one defect couldn't do to a wide boundary, so that barrier may depend on the cell's width.", "r²SCAN": -2.15, "PBEsol": -2.19, "RPBE": -1.9}, {"member": "Rh (fcc)", "r²SCAN": -2.25, "PBEsol": -2.45, "RPBE": -2.08}, {"member": "Ir (fcc)", "r²SCAN": -2.17, "PBEsol": -2.35, "RPBE": -2.04}, {"member": "Au (fcc)", "note": "For Cr in place of Au, with one Au vacancy, at the boundary: its highest hop along [001] moves 6 atoms at once, by 8.6 Å in all, in a cell only 7.7 Å wide, so its barrier may depend on that width. For Cr as an interstitial, or on a site beside an interstitial Au atom, at the boundary: the host can rebuild around it into a structure that is 0.16 eV lower in r²SCAN, at the relaxations' settings. That was set aside, so its forms here are only metastable, and a route through rebuilt ones might have a lower top."}]}, {"quantity": "activation energy of that mover's dilute flux in the easiest direction less the perfect crystal's, in eV (with the segregation energy counted)", "methods_and_checks": [{"for": ["Ni (fcc)"], "about": "Each activation energy counts from the lowest state in its own cell, so a boundary that binds the mover can have a higher one than the crystal and still carry more. H, B, C, N and O were made to travel only as interstitials. This sort missed its lab check, of activation energies in metals. Differences between guests in one metal were off by 0.41 eV, or 148% of their measured size. Differences between metals' self-diffusion were off by 0.50 eV, or 54% of their measured size. Most guests' measurements are of the triple product, which includes segregation, and were compared with the route's top over the guest in the perfect crystal. The median of three of our higher-energy boundaries stood for a polycrystal. Each was taken in its easiest direction, though a real polycrystal needs the harder ones too."}, {"for": ["Cu (fcc)", "Mo (bcc)", "Rh (fcc)", "Ir (fcc)", "Au (fcc)"], "about": "r²SCAN forms and saddles in the DFT code, from a learned potential's search, with the other methods as single points on those structures, scaled to their own lattices. They're at 0 K, with one defect in a small periodic cell. Each activation energy counts from the lowest state in its own cell, so a boundary that binds the mover can have a higher one than the crystal and still carry more. H, B, C, N and O were made to travel only as interstitials. This sort missed its lab check, of activation energies in metals. Differences between guests in one metal were off by 0.41 eV, or 148% of their measured size. Differences between metals' self-diffusion were off by 0.50 eV, or 54% of their measured size. Most guests' measurements are of the triple product, which includes segregation, and were compared with the route's top over the guest in the perfect crystal. The median of three of our higher-energy boundaries stood for a polycrystal. Each was taken in its easiest direction, though a real polycrystal needs the harder ones too."}], "members": [{"member": "Ni (fcc)"}, {"member": "Cu (fcc)", "note": "For Cr as an interstitial, or on a site beside an interstitial Cu atom, at the boundary: in this narrow cell it can travel through its periodic image, by a closed row of displaced atoms or by leaving a part of itself behind, which is no lone defect's route. Such forms, and the hops whose proposed paths do so, were set aside. ", "r²SCAN": -0.9, "PBEsol": -1.11, "RPBE": -0.81}, {"member": "Mo (bcc)", "note": "For Cr as an interstitial, or on a site beside an interstitial Mo atom, at the boundary: at its highest point in either direction the two sides have sheared by 0.4 Å, which one defect couldn't do to a wide boundary, so that barrier may depend on the cell's width.", "r²SCAN": -2.36, "PBEsol": -2.37, "RPBE": -2.07}, {"member": "Rh (fcc)", "r²SCAN": -2.34, "PBEsol": -2.58, "RPBE": -2.18}, {"member": "Ir (fcc)", "r²SCAN": -2.27, "PBEsol": -2.52, "RPBE": -2.16}, {"member": "Au (fcc)", "note": "For Cr in place of Au, with one Au vacancy, at the boundary: its highest hop along [001] moves 6 atoms at once, by 8.6 Å in all, in a cell only 7.7 Å wide, so its barrier may depend on that width. For Cr as an interstitial, or on a site beside an interstitial Au atom, at the boundary: the host can rebuild around it into a structure that is 0.16 eV lower in r²SCAN, at the relaxations' settings. That was set aside, so its forms here are only metastable, and a route through rebuilt ones might have a lower top."}]}]}